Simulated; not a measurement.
{"property": "ideal shear strength", "host": "CuI", "host_structure": "zinc-blende", "load": "shear on (1 1 1) along [1 1 -2]", "series": ["Ideal strengths of zinc-blende CuI", "The ideal strength of zinc-blende crystals in shear on (1 1 1) along [1 1 -2]"], "definition": "The crystal's (1 1 1) planes, whose normal is z, are sheared evenly towards [1 1 -2], which is x, with its atoms and the other five stresses relaxed. The ideal strength is the first peak of the true stress against the engineering strain, along a path that keeps the cell's periodicity and the symmetry that the load leaves. It is an upper bound for a crystal with no defects, and real ones usually fail far below it.", "method": "r²SCAN, PBEsol and RPBE each relaxed the crystal and followed its own path, in VASP 6.6.1 (a patched build), in a cell of 2 atoms with 4,096 k-points and Gaussian smearing of 0.1 eV. All values are from plane waves to 600 eV and the PAW datasets Cu_GW and I. Stresses were corrected for the basis's Pulay stress. An optimiser of ours relaxed whatever the load's symmetry leaves free, until what was left should change the stress by about 1% or 0.02 GPa, though a point, even the peak, can be some 6% high where the crystal is about to give way. The highest point was then nudged, within that symmetry, and relaxed again more tightly. A fall of under 2% or 0.03 GPa isn't counted as a peak. The peak is the highest calculated point, so its strain can be off by half a step, and its stress can be about 2% low. HSE06 is a single point at r²SCAN's peak, on 125 k-points. Its stress is the slope of its energy along that path, with r²SCAN's change to the finer mesh added, so it only estimates its own peak. The runs had no spin. r²SCAN's path was tested near its highest stress, and further back if it was unstable there. The test took the phonons by finite displacements (Phonopy), at the 16 wavevectors of a supercell of 32 atoms with 64 k-points, and long waves in every direction from the elastic constants under that stress. It misses instabilities at other wavevectors, and any that has healed by that strain. Wavevectors are in the conventional cell's reciprocal vectors. Gaps are those on the k-mesh. There is no spin–orbit coupling, zero-point motion or temperature.", "known_errors": "On the cases calculated so far, the main method missed its check against published measurements, most of them taken from abstracts or at second hand: a crystal's lowest limit in shear differed from the stress at an indenter's first pop-in by 38% (1.9 GPa) at the median of 22 crystals, and was the higher in 12, and the order was right in 83% of the pairs whose measurements differ by over 30%. In a sample of cases, a finer k-mesh with less smearing moved most peaks by under 1%, but several metals' by up to 7%. Where a curve pauses, the mesh can also decide whether that pause counts as the first peak, and so change the value severalfold. Single points in a second code, our DFT code, on the same structures gave most peak stresses within 2%, and all over 1 GPa within 6%. Where PBEsol's peak was estimated in the same way as HSE06's, as a test, it missed that functional's own by 1% at the median, but by over 10% in a few cases.", "doubts": ["Some of these results are doubtful; see the notes after them."], "peak_stress_GPa": {"r2SCAN": 2.35, "PBEsol": 2.49, "RPBE": 2.0, "HSE06": 2.21}, "agreement": "The methods span 0.49 GPa, or 22% of their mean size.", "strain_at_the_peak_percent": {"r2SCAN": 46.4, "PBEsol": 52.5, "RPBE": 36.8}, "how_the_path_ends": {"r2SCAN, PBEsol and RPBE": "The stress passes through a smooth peak."}, "earlier_instability": "In r²SCAN no tested phonon or long wave is clearly unstable at a strain of 42.0%, where the stress is 97% of its highest.", "peak_stress_over_modulus_under_this_load_r2SCAN": 0.204, "unstrained_crystal": {"space_group": "F-43m (216)", "conventional_cell_to_which_the_indices_refer": {"r2SCAN": {"a_ang": 6.013}, "PBEsol": {"a_ang": 5.939}, "RPBE": {"a_ang": 6.19}}, "modulus_under_this_load_from_the_elastic_constants_r2SCAN_GPa": 11.5, "the_same_from_a_parabola_through_the_path's_first_three_points_r2SCAN_GPa": 12.5, "structure_r2SCAN": {"cell_ang": [[-1.227, 2.126, 3.472], [-1.227, -2.126, 3.472], [2.455, 0.0, 3.472]], "atoms_ang": ["Cu 0.000 0.000 0.000", "I 0.000 0.000 2.604"]}}, "path_r2SCAN": {"columns": ["strain_percent", "stress_GPa", "energy_meV_per_atom", "volume_change_percent", "strain_along_z_percent", "the_Cu–I_bond_that_stretches_most_ang", "gap_eV"], "rows": ["0.0 | 0.0 | 0.0 | 0.0 | 0.0 | 2.604 | 1.68", "1.4 | 0.17 | 0.2 | 0.0 | 0.0 | 2.607 | 1.66", "3.5 | 0.39 | 1.2 | 0.0 | 0.0 | 2.606 | 1.64", "7.0 | 0.73 | 4.5 | -0.1 | 0.0 | 2.609 | 1.62", "10.5 | 1.03 | 9.9 | -0.2 | -0.1 | 2.613 | 1.6", "14.0 | 1.29 | 16.9 | -0.4 | -0.2 | 2.618 | 1.6", "17.5 | 1.5 | 25.5 | -0.7 | -0.4 | 2.625 | 1.6", "21.0 | 1.68 | 35.5 | -1.0 | -0.6 | 2.633 | 1.61", "24.5 | 1.83 | 46.5 | -1.4 | -0.8 | 2.643 | 1.62", "28.0 | 1.95 | 58.5 | -1.9 | -1.2 | 2.655 | 1.64", "31.5 | 2.04 | 71.1 | -2.4 | -1.5 | 2.669 | 1.62", "35.0 | 2.13 | 84.3 | -2.9 | -1.9 | 2.685 | 1.49", "38.5 | 2.2 | 97.9 | -3.5 | -2.3 | 2.703 | 1.38", "42.0 | 2.27 | 111.8 | -4.1 | -2.6 | 2.726 | 1.26", "45.5 | 2.33 | 126.0 | -4.6 | -2.9 | 2.758 | 1.15", "46.4 | 2.35 | 129.4 | -4.7 | -2.9 | 2.771 | 1.13", "47.2 | 2.34 | 132.9 | -4.8 | -2.8 | 2.798 | 1.12", "48.1 | 2.31 | 136.2 | -4.7 | -2.6 | 2.833 | 1.12"]}, "tests_of_stability_r2SCAN": {"columns": ["strain_percent", "lowest_phonon", "stiffness_of_the_softest_long_wave_GPa"], "rows": ["42.0 | 0.95 THz at q = (0, 0.5, -0.5) | 1.6"]}, "path_PBEsol_strain_percent_and_stress_GPa": "0.0 0.0; 1.4 0.17; 3.5 0.41; 7.0 0.77; 10.5 1.09; 14.0 1.37; 17.5 1.61; 21.0 1.81; 24.5 1.97; 28.0 2.08; 31.5 2.18; 35.0 2.25; 38.5 2.31; 42.0 2.36; 45.5 2.41; 49.0 2.47; 52.5 2.49; 53.4 2.48; 54.2 2.38", "path_RPBE_strain_percent_and_stress_GPa": "0.0 0.0; 1.4 0.14; 3.5 0.34; 7.0 0.66; 10.5 0.94; 14.0 1.19; 17.5 1.4; 21.0 1.58; 24.5 1.72; 28.0 1.84; 31.5 1.93; 35.0 1.99; 36.8 2.0; 37.6 1.98", "at_the_highest_stress_r2SCAN": {"space_group": "Cm (8)", "stresses_xx_yy_zz_yz_xz_xy_GPa_tension_positive": [-0.02, 0.02, 0.0, 0.0, 2.35, 0.0], "bonds_in_the_cell_with_their_lengths_unstrained_and_here_ang": ["1 Cu–I: 2.60 to 2.77", "1 Cu–I: 2.60 to 2.73", "2 Cu–I: 2.60 to 2.59"], "structure": {"cell_ang": [[0.495, 2.297, 3.371], [0.495, -2.297, 3.371], [3.84, 0.0, 3.371]], "atoms_ang": ["Cu -0.013 0.000 0.049", "I 1.220 0.000 2.479"]}}, "gaps_there_on_HSE06's_mesh_eV": {"HSE06": 2.36, "r2SCAN": 1.36}, "notes_on_the_results": {"doubts": ["The peak is far out, so a distortion that the path forbids may well set in much earlier."]}, "run_times": ["r²SCAN relaxation of the crystal, in VASP (2 atoms): 203 s on 16 vCPUs (AMD EPYC).", "r²SCAN relaxations along the path, in VASP, 5 runs (2 atoms): 626 to 2,286 s each on 16 vCPUs (AMD EPYC, Intel Xeon).", "HSE06 single point at the peak, in VASP (2 atoms): 254 s on 32 vCPUs (AMD EPYC).", "r²SCAN single point at the peak, in VASP (2 atoms): 18 s on 16 vCPUs (Intel Xeon).", "r²SCAN phonons and stiffness of the unstrained crystal, in VASP (32 atoms): 3,967 s on 32 vCPUs (AMD EPYC).", "r²SCAN phonons and stiffness of the strained crystal, in VASP (32 atoms): 11,694 s on 32 vCPUs (AMD EPYC).", "PBEsol relaxation of the crystal, in VASP (2 atoms): 26 s on 16 vCPUs (AMD EPYC).", "PBEsol relaxations along the path, in VASP, 2 runs (2 atoms): 498 to 1,206 s each on 16 vCPUs (AMD EPYC).", "RPBE relaxation of the crystal, in VASP (2 atoms): 40 s on 16 vCPUs (AMD EPYC).", "RPBE relaxations along the path, in VASP, 2 runs (2 atoms): 1,194 to 1,486 s each on 16 vCPUs (AMD EPYC, Intel Xeon)."]}